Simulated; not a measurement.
{"property": "binding of a point defect to a dislocation", "host": "W", "host_structure": "bcc", "dislocation": "1/2⟨111⟩ edge dislocation", "burgers_vector": "1/2⟨111⟩, 2.73 Å long", "line": "⟨112⟩", "glide_plane": "{110}", "defect": "Ar in place of W", "series": ["Substitutes for W, and its vacancy, at the 1/2⟨111⟩ edge dislocation in W, by defect", "Ar in place of W at the dislocations of W, by dislocation", "Substitutional Ar at the 1/2⟨111⟩ edge dislocation in bcc elements, by host"], "definition": "The defect's energy in the perfect crystal less that at its best place found at the core, each over the same cell without it, so that a positive value means attraction. The defect is defined by the atoms added and removed, and may take any shape.", "cell": "A periodic cell of 609 atoms, 7.7 Å long along the line, has two straight dislocations of opposite sign. Each lies 24 Å from the nearest other, and the cell was strained to cancel its mean normal stresses across the line, which leaves shear stresses of up to 0.2 GPa. One dislocation takes the defect.", "method": "Plane-wave PAW DFT in our DFT code, at 0 K, with no vibrations or spin–orbit coupling. Every run has a cutoff of 330 eV (the middle of its fade, and below the program's default for many elements), with our DFT code's larger frozen core for W, and Gaussian smearing of 0.25 eV. PBEsol relaxed the structures, at its own lattice. The values in r²SCAN and RPBE are single points on those, scaled to each one's own volume. Each supercell's energy follows our DFT code's search for lower electronic states, magnetic ones included. The reference is a perfect supercell of 216 atoms with the same length along the line. Forces are under 0.02 eV/Å, with the atoms over 11 Å across the line from the defect held, on a 1×1×2 k-mesh that is shifted by a quarter step. Half-shifted meshes of 2×2×8 and 3×3×8 in the two cells, run from the same moments with no new search, change PBEsol's binding by +0.28 eV, which is added to each method's value. They also decide between places within 0.08 eV.", "search": "At the core the learned potential PET-MAD made 48 relaxations, from unlike sites and from random leaps. DFT relaxed 5 structures: the lowest of those and some sites picked for their strain or bonding. The perfect crystal was searched likewise, with 2 in DFT.", "known_errors": "This kind of calculation narrowly missed its check against measurements. r²SCAN gave 9 of 13 bindings within a factor of 1.5 (median error 18%), while H in Al, N in Fe, O in Ta and Ag in Al were 36 to 70% too weak. Differences between like cases had 13 of 16 signs right, but a median error of 53%, where 50% was allowed. That covers only the hosts Al, Fe, Ni, Cu, Ag, Ta and W. In a test with embedded-atom potentials, this cell bound a vacancy 6% more strongly in W and 2% more strongly in Fe than a cell over twice as wide. In 5 DFT repeats, a line at least half as long again changed the binding by 0.015 eV (3%) on average. In 11 random cases, a search twice as wide and from another seed changed none by over 0.03 eV (3%). On nine bindings in Al, Cu, Mo and W, eight of them in smaller cells, r²SCAN in VASP differed by 0.012 eV (2%) on average, and by at most 0.035 eV (9%). On 27 in Al, Nb and Ta it differed by 0.029 eV (4%) on average, and most for Fe, whose moments differed too: by 0.12 eV (14%) in Ta, and by 0.23 eV in Nb, where our DFT code found no binding. In 58 tests of r²SCAN, PBEsol and RPBE on small cells, these settings gave forces within 0.5% of those at 600 eV with the default cores.", "binding_energy_eV": {"PBEsol": 2.61, "r²SCAN": 3.3, "RPBE": 2.92}, "agreement": "All find attraction. They span 0.69 eV, or 23% of their mean size.", "by_place": {"about": "PBEsol's binding at each unlike place that it relaxed, on the relaxations' mesh, plus the finer meshes' change of the best place's binding. So the other rows can be 0.1 eV off.", "columns": ["x from the core's middle (Å)", "y", "the clean site's volume (% over the crystal's)", "nearest atoms", "binding (eV)"], "rows": [[0.3, 1.6, 16.7, "6 W at 2.60–3.05 Å", 2.61], [-0.6, 1.6, 16.0, "6 W at 2.59–3.05 Å", 2.57], [-0.8, 0.1, -2.9, "6 W at 2.38–2.85 Å", 1.52], [-0.2, -2.7, -5.0, "10 W at 2.48–3.07 Å", 0.24], [-4.7, -14.0, -0.1, "14 W at 2.71–3.23 Å", 0.01, "between the dislocations"]]}, "structures_in_PBEsol": {"about": "Of the main states. Atoms are given in Å from the guest, with z along the line, and at the core y normal to {110}. The crystal's nearest neighbours are 2.73 Å apart. A Löwdin charge depends on its basis, and suits only a comparison of the two places.", "clean_core": {"atoms_unlike_the_crystal's_by_common_neighbour_analysis_in_7.73_ang_of_line": {"other": 12}}, "at_the_core": {"ang_from_the_core's_middle": 1.6, "side": "away from the extra half-plane (stretched)", "clean_site's_Voronoi_volume_percent_over_the_crystal's": 16.7, "nearest_atoms": "6 W at 2.60–3.05 Å", "ang_off_its_site": 0.23, "host_atoms_that_moved_over_0.3_bonds": 0, "Lowdin_charge_e": 0.37, "moment_added_to_the_cell_muB": 0.0, "atoms": ["Ar 0.00 0.00 0.00", "W 0.42 -2.21 1.31", "W -0.44 -2.21 -1.30", "W -1.07 2.32 1.32", "W 1.08 2.32 -1.31", "W -1.42 0.13 -2.68", "W 1.43 0.13 2.69", "W 2.10 -2.17 -1.25", "W -2.11 -2.18 1.26", "W -3.33 0.23 -0.04", "W 3.34 0.24 0.04", "W -2.06 2.34 -1.31", "W 2.08 2.35 1.31", "W -2.40 0.19 2.57", "W 2.40 0.20 -2.56", "W 2.93 -2.07 1.33", "W -2.94 -2.08 -1.33"]}, "in_the_perfect_crystal": {"nearest_atoms": "14 W at 2.73–3.22 Å", "ang_off_its_site": 0.0, "host_atoms_that_moved_over_0.3_bonds": 0, "Lowdin_charge_e": 0.47, "moment_added_to_the_cell_muB": 0.0, "atoms": ["Ar 0.00 0.00 0.00", "W 0.92 0.00 2.58", "W -0.92 0.00 -2.58", "W -0.91 -2.25 1.30", "W -2.76 0.01 0.00", "W 2.76 -0.01 0.00", "W -0.92 2.25 1.30", "W 0.91 2.25 -1.30", "W 0.92 -2.25 -1.31", "W 1.85 2.26 1.30", "W -1.84 -2.26 -1.31", "W 1.85 -2.26 1.30", "W -1.85 2.26 -1.30", "W -1.85 0.00 2.63", "W 1.85 0.00 -2.64"]}}, "run_times": ["PBEsol relaxation of the host alone in the dipole's cell, with a search for lower electronic states, in our DFT code (609 atoms): 160 s on one H200.", "a search of a defect's sites and shapes, with the learned potential PET-MAD, 2 runs (216 to 609 atoms): 116 to 196 s each on 16 vCPUs (AMD EPYC, Intel Xeon).", "PBEsol relaxation of the defect in the dipole's cell, with a search for lower electronic states, in our DFT code, 5 runs (609 atoms): 123 to 133 s each on one H100.", "PBEsol single point of the host alone in the dipole's cell, on a finer mesh, in our DFT code (609 atoms): 91 s on one H200.", "PBEsol single point of the defect in the dipole's cell, on a finer mesh, in our DFT code, 2 runs (609 atoms): 85 to 87 s each on one H100.", "r²SCAN single point of the defect in the dipole's cell, with a search for lower electronic states, in our DFT code (609 atoms): 195 s on one H100.", "r²SCAN single point of the host alone in the dipole's cell, with a search for lower electronic states, in our DFT code (609 atoms): 192 s on one H200.", "RPBE single point of the defect in the dipole's cell, with a search for lower electronic states, in our DFT code (609 atoms): 106 s on one H100.", "RPBE single point of the host alone in the dipole's cell, with a search for lower electronic states, in our DFT code (609 atoms): 109 s on one H200.", "PBEsol relaxation of the host alone in the perfect supercell, with a search for lower electronic states, in our DFT code (216 atoms): 879 s on 8 vCPUs (AMD EPYC).", "PBEsol relaxation of the defect in the perfect supercell, with a search for lower electronic states, in our DFT code, 2 runs (216 atoms): 22 s each on one H100.", "PBEsol single point of the host alone in the perfect supercell, on a finer mesh, in our DFT code (216 atoms): 26 s on one H200.", "PBEsol single point of the defect in the perfect supercell, on a finer mesh, in our DFT code (216 atoms): 25 s on one H100.", "r²SCAN single point of the defect in the perfect supercell, with a search for lower electronic states, in our DFT code (216 atoms): 29 s on one H100.", "r²SCAN single point of the host alone in the perfect supercell, with a search for lower electronic states, in our DFT code (216 atoms): 1,447 s on 8 vCPUs (AMD EPYC).", "RPBE single point of the defect in the perfect supercell, with a search for lower electronic states, in our DFT code (216 atoms): 18 s on one H100.", "RPBE single point of the host alone in the perfect supercell, with a search for lower electronic states, in our DFT code (216 atoms): 934 s on 8 vCPUs (AMD EPYC)."]}